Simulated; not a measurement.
{"formula": "Ag3Mg2SbO6", "space_group": "P3_112", "property": "elastic stiffness", "method": {"name": "r²SCAN, from the stresses under strains of about 1% with the atoms relaxed, at 0 K", "program": "dft", "known_error": "In our tests of r²SCAN on semiconductors and insulators without moments, the bulk modulus was typically 6% from the measured one (167 crystals), and the shear modulus 4%, mostly too high (57)."}, "notes": ["The constants are the independent ones, in Voigt's notation, with x along a and y in the plane of a and b.", "The first three moduli are a polycrystal's, as Hill's means of Reuss's and Voigt's bounds, and they give the sound speeds and the Debye temperature. The hydrostatic bulk modulus is a single crystal's, in the limit of zero pressure. The minimum conductivity is Cahill's estimate of what vibrations alone would carry in the same solid fully disordered, at high temperature, and isn't the crystal's.", "An elastically stable crystal can still have unstable vibrations.", "The values leave out spin–orbit coupling.", "The remaining notes are on the crystal's structure and ground state.", "r²SCAN puts Cu's and Ag's filled d levels too high, so such a compound's gap is typically 0.8 to 1.5 eV too narrow, and can close."], "caution": "Some of these results are doubtful; see the notes after them.", "structure": {"cell": {"a": 5.356, "c": 18.71}, "sites": [["Ag", "3a", 0.107, 0.893, "1/3"], ["Ag", "3a", 0.4441, 0.5559, "1/3"], ["Ag", "3a", 0.7813, 0.2187, "1/3"], ["Mg", "3b", 0.4451, 0.5549, "5/6"], ["Mg", "3b", 0.7784, 0.2216, "5/6"], ["Sb", "3b", 0.1118, 0.8882, "5/6"], ["O", "6c", 0.0957, 0.2079, 0.5549], ["O", "6c", 0.1118, 0.5424, 0.1117], ["O", "6c", 0.4314, 0.2074, 0.8883]], "relaxed_in": "r²SCAN", "starting_structure": "a guess, made by putting other elements into another crystal's structure, and relaxing or resizing it with learned potentials"}, "values": {"bulk_modulus_GPa": 122, "shear_modulus_GPa": 41.4, "young_modulus_GPa": 112, "poisson_ratio": 0.35, "elastically_stable": true, "elastic_constants_GPa": {"C11": 194, "C12": 59.8, "C13": 62.1, "C33": 396, "C44": 12.0, "C15": 0.2}, "density_g_per_cm3": 6.32, "hydrostatic_bulk_modulus_GPa": 116, "bulk_modulus_bounds_GPa": [116, 128], "shear_modulus_bounds_GPa": [24.5, 58.3], "universal_anisotropy_index": 7.0, "bulk_over_shear_modulus": 2.95, "young_moduli_along_x_y_z_GPa": [171, 171, 366], "linear_compressibilities_along_x_y_z_per_TPa": [3.59, 3.59, 1.4], "longitudinal_sound_speed_km_per_s": 5.3, "transverse_sound_speed_km_per_s": 2.56, "mean_sound_speed_km_per_s": 2.88, "debye_temperature_K": 365, "minimum_lattice_thermal_conductivity_W_per_m_K": 1.1}, "ground_state": {"method": "r²SCAN", "program": "dft", "energy_above_hull_meV_per_atom": 0, "magnetic_order": "none"}, "notes_on_the_results": {"notes": ["The crystal is so anisotropic that its polycrystal's shear modulus, and what follows from that, is only a rough guide."]}, "run_times": {"this_property": ["r²SCAN relaxation in a fixed cell for the elastic constants, 5 runs (36 atoms, 48 k-points): from 17 s (1 step) to 59 s (4 steps) on 16 vCPUs (AMD EPYC), summing to 3.9 min."]}}